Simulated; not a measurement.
{"material": "Cmcm Gd₃NbO₇(010) on Fd-3m Gd₂Ti₂O₇(100)", "family": "junctions of semiconductors and insulators", "design": {"substrate": "Gd2Ti2O7", "film": "Gd3NbO7", "fit": 1}, "method": "One abrupt interface between two stoichiometric slabs in vacuum, at 0 K, with the film strained to the substrate. Each crystal was relaxed beforehand in r²SCAN+rVV10 in VASP. The learned potential PET-MAD ranked its faces and endings, and with D3 chose the arrangement, and but for a ferromagnet set the film's thinning and inner displacements and each slab's far face, which DFT holds as they are. r²SCAN+rVV10 in our DFT code (PAW, 480 eV, dipole correction) relaxed up to 6 Å on each side of the interface, and the same atoms of each slab alone, for up to three pairs of endings. The values are those of the pair with the highest work of separation less what its two cuts cost in the potential. Band edges are those of the unstrained bulk crystals in HSE06, plus any spin–orbit shift from r²SCAN in VASP, lined up by the atoms' potentials in each slab's middle, and followed to the interface along any field there.", "check_against_measurements": {"summary": "The valence offsets were compared with published measurements on 103 pairs, whatever face was measured, and the conduction offsets on 40, many of them derived from measured gaps. They were 0.91 and 0.93 eV off (root mean square). Half of the valence offsets were within 0.38 eV, but 19 missed by over 1 eV, and the worst by 3.9 eV. Sorted afterwards, those with a face that is said to be made neutral by a partly filled plane, or with a warning of a field, did no better than predicting no change, and those with a gap of over 6 eV were about 1.2 eV off. The work and the dipole are unchecked. About a fifth of the library was added after this comparison: most of its magnets, ordered alloys and semimetals, every crystal of over 24 atoms, and those with Pr, Nd or a noble gas.", "properties": {"valence offset": {"bar": "missed, with a mean error in a change of 0.92 eV, against a bar of 0.35 and 1.76 for predicting no change", "least_change_taken_as_resolved": "0.95 eV"}, "conduction offset": {"bar": "missed, with a mean error in a change of 0.70 eV, against a bar of 0.35 and 1.42 for predicting no change", "least_change_taken_as_resolved": "0.95 eV"}}}, "warnings": ["The 4f electrons of Gd are held in the core, as for a trivalent atom.", "Nothing tests whether the two crystals would react, or whether this interface could be grown. Other faces, endings or oxygen contents can give very different values."], "caution": "Some of these results are doubtful; see the notes after them.", "substrate": {"formula": "Gd2Ti2O7", "space_group": "Fd-3m", "lattice_lengths_A": [10.132, 10.132, 10.132], "face": "(100)", "cells_in_the_ending": 1, "outer_planes_before_relaxing": "O, GdTi at 1.3 Å, O at 2.1 Å, O₄ at 2.5 Å", "hse06_gap_eV": 4.49, "spin_orbit_coupling_included": true, "bare_ionisation_energy_eV": 7.1, "bare_electron_affinity_eV": 2.61}, "film": {"formula": "Gd3NbO7", "space_group": "Cmcm", "lattice_lengths_A": [7.429, 10.543, 7.512], "face": "(010)", "cells_in_the_ending": 1, "outer_planes_before_relaxing": "O, Gd₂ at 1.4 Å, O₅ at 2.5 Å", "hse06_gap_eV": 4.26, "spin_orbit_coupling_included": true, "bare_ionisation_energy_eV": 6.76, "bare_electron_affinity_eV": 2.5}, "fit": "1 cell of Gd₃NbO₇(010) on 1 of Gd₂Ti₂O₇(100), with [001] along [011], in 51.3 Å² and 176 atoms; the film is strained by −3.6% and −4.6% in the plane and +2.9% along its normal", "values": {"valence_offset_eV": 0.68, "conduction_offset_eV": 0.45, "work_of_separation_J_per_m2": 2.47, "shortest_distance_across_A": 1.87, "interface_dipole_eV": 0.34, "alignment": "staggered (type II), with the lower conduction edge in Gd₂Ti₂O₇ and the higher valence edge in Gd₃NbO₇"}, "standard_errors": {}, "definitions": {"valence_offset_eV": "The film's valence edge less the substrate's.", "conduction_offset_eV": "The film's conduction edge less the substrate's.", "work_of_separation_J_per_m2": "The energy to part the interface into two relaxed slabs, with the film still strained.", "shortest_distance_across_A": "The shortest distance between an atom of the substrate and one of the film.", "interface_dipole_eV": "How far joining raises the film's levels against the substrate's, from where a common vacuum level puts them."}, "search": ["the learned potential PET-MAD, with D3's dispersion, relaxed 48 placings of 2 pairs of endings, and has a work of separation of 2.69 J/m² for this one", "Gd₂Ti₂O₇ ends, before relaxing and in one cell of its face, in O, GdTi at 1.3 Å, O at 2.1 Å, O₄ at 2.5 Å", "Gd₃NbO₇ ends, before relaxing and in one cell of its face, in O, Gd₂ at 1.4 Å, O₅ at 2.5 Å", "the potential has no spin, and was given Y in place of Gd"], "other_endings": ["in the same DFT with Gd₂Ti₂O₇ ending in O₂, GdTi at 1.3 Å, O at 2.1 Å, O₃ at 2.5 Å, which ranks 1.21 J/m² behind: valence offset +2.86 eV, conduction offset +2.63 eV, dipole +0.70 eV and work of separation 1.40 J/m²"], "bonding": "shortest distance across 1.87 Å (O–Ti, the film's atom first); contacts within 1.17 times their covalent radii and 0.7 Å of both atoms' shortest: O–Ti 5.8 per nm² at 1.87–2.25 Å, Nb–O 3.9 per nm² at 1.98–2.05 Å, O–Gd 7.8 per nm² at 2.26–2.61 Å, Gd–O 9.7 per nm² at 2.27–2.86 Å", "structure": {"cell_A": [[7.165, 0.0, 0.0], [0.0, 7.165, 0.0], [0.0, 0.0, 57.6]], "symbols": "O Gd Ti O O O O O O Gd Gd Ti Ti O O O O O O O Gd Gd Ti Ti O O O O O O O Gd Gd Ti Ti O O O O O O O Gd Gd Ti Ti O O O O O O O Gd Gd Ti Ti O O O O O O O Gd Gd Ti Ti O O O O O O O Gd Gd Ti Ti O O O O O O Gd Ti O O Gd Gd O O O O O O Gd Gd Nb Nb O O O O O O O Gd Gd Gd Gd O O O O O O O Gd Gd Nb Nb O O O O O O O Gd Gd Gd Gd O O O O O O O Gd Gd Nb Nb O O O O O O O Gd Gd Gd Gd O O O O O O O Gd Gd Nb Nb O O O O O O Gd Gd O", "substrate_atoms": 88, "positions_from_the_learned_potential_A": [[5.51, 2.29, 6.99], [5.75, 0.44, 8.24], [5.38, 3.55, 8.25], [3.74, 4.0, 8.85], [3.88, 0.13, 9.15], [6.36, 5.14, 8.73], [1.28, 2.47, 9.27], [5.6, 2.27, 9.52], [0.01, 0.13, 9.88], [3.26, 2.05, 10.11], [3.55, 5.62, 10.51], [7.05, 5.51, 10.5], [0.16, 1.99, 10.55], [0.0, 3.74, 11.4], [3.57, 3.66, 11.66], [1.52, 5.79, 11.47], [5.84, 1.51, 11.89], [1.57, 1.57, 11.73], [5.59, 5.75, 11.54], [3.57, 7.15, 12.28], [1.84, 3.6, 13.0], [5.36, 3.55, 12.93], [5.39, 0.12, 12.98], [1.83, 0.04, 13.0], [0.0, 0.0, 13.76], [-0.0, 3.58, 14.23], [2.12, 1.46, 14.23], [5.04, 5.7, 14.23], [2.12, 5.7, 14.23], [5.04, 1.46, 14.23], [3.58, 3.58, 14.7], [-0.0, 5.37, 15.5], [-0.0, 1.79, 15.5], [3.58, 1.79, 15.5], [3.58, 5.37, 15.5], [3.58, -0.0, 16.29], [0.0, 0.0, 16.76], [5.04, 2.12, 16.76], [2.12, 5.04, 16.76], [5.04, 5.04, 16.76], [2.12, 2.12, 16.76], [-0.0, 3.58, 17.23], [5.37, -0.0, 18.03], [1.79, -0.0, 18.03], [1.79, 3.58, 18.03], [5.37, 3.58, 18.03], [3.58, 3.58, 18.83], [3.58, -0.0, 19.3], [5.7, 5.04, 19.3], [1.46, 2.12, 19.3], [5.7, 2.12, 19.3], [1.46, 5.04, 19.3], [0.0, 0.0, 19.76], [3.58, 1.79, 20.56], [3.58, 5.37, 20.56], [-0.0, 5.37, 20.56], [-0.0, 1.79, 20.56], [-0.0, 3.58, 21.36], [3.58, 3.58, 21.83], [1.46, 5.7, 21.83], [5.7, 1.46, 21.83], [1.46, 1.46, 21.83], [5.7, 5.7, 21.83], [3.58, 7.16, 22.3], [1.78, 3.66, 23.08], [5.37, 3.64, 23.1], [5.39, 7.15, 23.06], [1.8, 7.07, 23.06], [7.16, 7.16, 23.7], [0.0, 3.6, 24.29], [2.05, 1.46, 24.42], [5.07, 5.68, 24.34], [2.16, 5.72, 24.35], [5.07, 1.47, 24.49], [3.59, 3.55, 24.79], [0.04, 5.12, 25.92], [7.15, 1.61, 25.34], [3.43, 1.77, 25.54], [3.73, 5.37, 25.63], [3.71, 0.01, 26.34], [0.04, 0.03, 26.77], [2.19, 4.98, 26.87], [5.04, 4.92, 26.89], [2.62, 2.16, 27.19], [0.14, 3.06, 26.97], [1.97, 6.94, 28.02], [1.8, 3.64, 28.23], [2.07, 5.21, 29.51], [1.92, 1.62, 50.61], [1.92, 3.2, 49.27], [1.92, 0.04, 49.27], [1.92, 5.2, 48.43], [3.92, 3.18, 48.2], [7.09, 3.18, 48.21], [3.92, 0.06, 48.21], [7.09, 0.06, 48.21], [1.92, 1.61, 47.69], [0.22, 5.2, 46.89], [3.62, 5.19, 46.89], [0.05, 1.62, 47.05], [3.8, 1.61, 47.05], [5.5, 1.62, 46.14], [3.47, 0.22, 45.62], [0.37, 0.21, 45.62], [3.47, 3.03, 45.62], [0.37, 3.03, 45.62], [5.5, 5.2, 45.73], [1.92, 5.2, 45.53], [5.51, 7.12, 44.48], [5.5, 3.28, 44.48], [1.92, 6.91, 44.1], [1.92, 3.5, 44.11], [5.5, 1.62, 43.07], [1.92, 1.62, 42.99], [3.97, 6.62, 42.92], [7.05, 6.65, 42.91], [3.96, 3.77, 42.91], [7.03, 3.79, 42.93], [1.92, 5.2, 42.39], [0.13, 1.62, 41.6], [3.71, 1.62, 41.59], [0.14, 5.2, 41.59], [3.72, 5.2, 41.59], [5.51, 5.2, 40.8], [3.44, 3.79, 40.27], [0.37, 3.76, 40.28], [3.47, 6.64, 40.28], [0.39, 6.61, 40.26], [5.5, 1.62, 40.2], [1.92, 1.62, 40.12], [5.51, 3.54, 39.08], [5.5, 6.86, 39.08], [1.91, 3.28, 38.69], [1.93, 7.12, 38.69], [5.5, 5.2, 37.64], [1.92, 5.2, 37.57], [3.97, 3.03, 37.5], [7.05, 3.06, 37.48], [3.96, 0.18, 37.49], [7.03, 0.21, 37.5], [1.92, 1.62, 36.97], [0.13, 5.2, 36.17], [3.71, 5.2, 36.17], [0.14, 1.62, 36.17], [3.72, 1.62, 36.17], [5.51, 1.62, 35.37], [3.44, 0.21, 34.84], [0.37, 0.18, 34.86], [3.47, 3.06, 34.86], [0.39, 3.03, 34.84], [5.5, 5.2, 34.78], [1.92, 5.2, 34.7], [5.5, 7.06, 33.65], [5.51, 3.36, 33.62], [1.92, 6.86, 33.3], [1.93, 3.54, 33.29], [5.42, 1.62, 32.37], [1.98, 1.61, 32.15], [3.96, 6.59, 32.06], [7.04, 6.58, 32.09], [3.96, 3.78, 32.01], [7.04, 3.83, 32.03], [1.93, 5.21, 31.82], [0.02, 1.6, 31.08], [3.82, 1.64, 30.85], [0.34, 5.26, 30.61], [3.63, 5.22, 30.71], [5.52, 5.17, 30.1], [3.53, 3.41, 29.34], [0.7, 3.15, 29.65], [3.68, 6.98, 29.46], [0.5, 7.14, 29.71], [5.6, 1.6, 29.48], [5.72, 3.49, 28.49], [5.69, 6.85, 28.41], [0.07, 5.14, 28.36]], "relaxed_positions_A": [[5.51, 2.29, 6.99], [5.75, 0.44, 8.24], [5.38, 3.55, 8.25], [3.74, 4.0, 8.85], [3.88, 0.13, 9.15], [6.36, 5.14, 8.73], [1.28, 2.47, 9.27], [5.6, 2.27, 9.52], [0.01, 0.13, 9.88], [3.26, 2.05, 10.11], [3.55, 5.62, 10.51], [7.05, 5.51, 10.5], [0.16, 1.99, 10.55], [0.0, 3.74, 11.4], [3.57, 3.66, 11.66], [1.52, 5.79, 11.47], [5.84, 1.51, 11.89], [1.57, 1.57, 11.73], [5.59, 5.75, 11.54], [3.57, 7.15, 12.28], [1.84, 3.6, 13.0], [5.36, 3.55, 12.93], [5.39, 0.12, 12.98], [1.83, 0.04, 13.0], [0.0, 0.0, 13.76], [0.0, 3.58, 14.23], [2.12, 1.46, 14.23], [5.04, 5.7, 14.23], [2.12, 5.7, 14.23], [5.04, 1.46, 14.23], [3.58, 3.58, 14.7], [0.0, 5.37, 15.5], [0.0, 1.79, 15.5], [3.58, 1.79, 15.5], [3.58, 5.37, 15.5], [3.58, 0.0, 16.29], [0.0, 0.0, 16.76], [5.04, 2.12, 16.76], [2.12, 5.04, 16.76], [5.04, 5.04, 16.76], [2.12, 2.12, 16.76], [0.0, 3.58, 17.23], [5.37, 0.0, 18.03], [1.79, 0.0, 18.03], [1.79, 3.58, 18.03], [5.37, 3.58, 18.03], [3.58, 3.58, 18.83], [3.58, 0.0, 19.3], [5.7, 5.04, 19.3], [1.46, 2.12, 19.3], [5.7, 2.12, 19.3], [1.46, 5.04, 19.3], [0.0, 0.0, 19.76], [3.58, 1.79, 20.56], [3.58, 5.37, 20.56], [0.0, 5.37, 20.56], [0.0, 1.79, 20.56], [0.0, 3.58, 21.36], [3.58, 3.58, 21.83], [1.46, 5.7, 21.83], [5.7, 1.46, 21.83], [1.46, 1.46, 21.83], [5.7, 5.7, 21.83], [3.58, 7.16, 22.3], [1.79, 3.67, 23.11], [5.38, 3.65, 23.12], [5.38, 7.16, 23.08], [1.8, 7.08, 23.07], [7.16, 7.15, 23.69], [0.01, 3.62, 24.34], [2.08, 1.46, 24.43], [5.06, 5.7, 24.36], [2.15, 5.74, 24.38], [5.06, 1.47, 24.49], [3.59, 3.57, 24.83], [0.05, 5.14, 25.96], [7.17, 1.61, 25.37], [3.44, 1.79, 25.58], [3.72, 5.4, 25.68], [3.73, 0.03, 26.39], [0.03, 0.07, 26.85], [2.22, 5.0, 26.95], [5.04, 4.94, 26.92], [2.64, 2.19, 27.23], [0.16, 3.07, 27.03], [1.95, 6.96, 28.11], [1.78, 3.67, 28.32], [2.05, 5.22, 29.62], [1.9, 1.62, 50.8], [1.9, 3.2, 49.47], [1.89, 0.04, 49.47], [1.9, 5.21, 48.63], [3.89, 3.18, 48.4], [7.06, 3.18, 48.4], [3.9, 0.07, 48.4], [7.06, 0.07, 48.4], [1.9, 1.62, 47.88], [0.2, 5.21, 47.08], [3.59, 5.2, 47.08], [0.02, 1.63, 47.25], [3.77, 1.62, 47.25], [5.48, 1.63, 46.33], [3.45, 0.22, 45.82], [0.35, 0.22, 45.82], [3.45, 3.04, 45.82], [0.34, 3.04, 45.82], [5.48, 5.21, 45.93], [1.89, 5.21, 45.72], [5.49, 7.13, 44.67], [5.47, 3.29, 44.68], [1.9, 6.91, 44.3], [1.89, 3.5, 44.31], [5.47, 1.63, 43.26], [1.89, 1.63, 43.19], [3.95, 6.62, 43.12], [7.03, 6.65, 43.1], [3.93, 3.77, 43.11], [7.0, 3.8, 43.12], [1.9, 5.21, 42.59], [0.1, 1.63, 41.79], [3.68, 1.63, 41.79], [0.11, 5.21, 41.79], [3.69, 5.21, 41.79], [5.48, 5.21, 40.99], [3.42, 3.8, 40.46], [0.35, 3.77, 40.48], [3.45, 6.65, 40.48], [0.37, 6.62, 40.46], [5.48, 1.63, 40.4], [1.89, 1.63, 40.32], [5.48, 3.55, 39.27], [5.47, 6.87, 39.28], [1.89, 3.29, 38.88], [1.9, 7.13, 38.88], [5.47, 5.21, 37.84], [1.89, 5.21, 37.76], [3.95, 3.04, 37.7], [7.03, 3.07, 37.68], [3.93, 0.19, 37.68], [7.0, 0.22, 37.7], [1.9, 1.62, 37.17], [0.1, 5.21, 36.37], [3.68, 5.21, 36.37], [0.11, 1.63, 36.37], [3.69, 1.63, 36.37], [5.48, 1.63, 35.57], [3.42, 0.22, 35.04], [0.35, 0.19, 35.05], [3.45, 3.07, 35.05], [0.37, 3.04, 35.04], [5.48, 5.21, 34.97], [1.89, 5.21, 34.9], [5.47, 7.08, 33.84], [5.49, 3.36, 33.8], [1.89, 6.87, 33.46], [1.9, 3.55, 33.45], [5.37, 1.62, 32.49], [1.95, 1.62, 32.28], [3.94, 6.58, 32.18], [7.01, 6.57, 32.22], [3.95, 3.8, 32.12], [7.02, 3.84, 32.17], [1.91, 5.22, 31.94], [-0.02, 1.61, 31.2], [3.78, 1.64, 30.96], [0.32, 5.27, 30.73], [3.61, 5.23, 30.84], [5.52, 5.15, 30.19], [3.49, 3.42, 29.42], [0.65, 3.18, 29.73], [3.66, 6.96, 29.58], [0.47, 7.12, 29.83], [5.57, 1.59, 29.57], [5.69, 3.49, 28.54], [5.66, 6.84, 28.48], [0.09, 5.15, 28.4]], "largest_force_eV_per_A": 0.012}, "notes_on_the_results": {"known_limit": "An outer plane is only partly filled on Gd₃NbO₇(010) (which keeps O of a plane of O₆) and Gd₂Ti₂O₇(100) (which keeps O of a plane of O₅). Such a face's bare levels may be far from a real surface's, and so may the line-up where the crystals hardly bond. The comparison with measurements didn't count these among its partly filled polar planes. Where our DFT code holds a lanthanide's 4f shell in the core, it uses pslibrary's PAW files with an added f projector. That projector was set by agreement with VASP, so a repeat in VASP isn't wholly independent. Where a line on other endings gives only their values, their warnings weren't printed. Such an ending may have a field, charge in its bands, next to no gap or rearranged atoms, as about half of those in a test of junctions did.", "warnings": ["In the slab of Gd₃NbO₇, the elements' potentials have shifted from the bulk's by amounts that differ by 0.44 eV, and their mean places its edges.", "The interface has rearranged, moving an atom of O in Gd₃NbO₇ by 2.3 Å. The work includes that, and another search could end elsewhere."]}, "run_times": ["structure search with the learned potential PET-MAD and D3 (176 atoms): 689 s on 16 vCPUs (AMD EPYC).", "r²SCAN+rVV10 potentials and edges of a bulk crystal in our DFT code, 2 runs (22 atoms): 8 to 9 s each on 16 vCPUs (AMD EPYC).", "HSE06 band edges of a bulk crystal in our DFT code, 2 runs (22 atoms): 48 to 91 s each on 60 vCPUs (AMD EPYC).", "r²SCAN+rVV10 relaxation of a slab in our DFT code, 6 runs (88 to 176 atoms): 142 to 5,421 s each on 16 vCPUs (AMD EPYC, Intel Xeon).", "r²SCAN+rVV10 single point of a slab in our DFT code, 5 runs (88 to 176 atoms): 159 to 5,084 s each on 16 vCPUs (AMD EPYC, Intel Xeon)."]}